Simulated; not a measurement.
{"series": "Adsorption of the radicals CH3, NH2, OH and F on GaN(10-10), with one NH₂ on each top Ga and one H on each top N", "what_changes": "the element", "about": "These values are gathered from the members' own records, and the series may have further members that aren't given here. A pair of members is compared in the methods that have both. The methods disagree on it if two put it in opposite orders, each by more than any stated margin, and it's otherwise too close to tell if one is within that margin. Signs are counted likewise. A percentage is null where the mean size is within the margin. Agreement between methods doesn't show that they're right.", "quantities": [{"quantity": "adsorption energy, in eV", "methods_and_checks": ["Plane-wave PAW DFT, with one adsorbate in a periodic slab's cell. A learned potential proposed the poses, r²SCAN+rVV10 relaxed the best, and the other functionals took its lowest structure, which they relaxed again on metals and left as it was elsewhere, so another form may be lower in them. Each value is for the lowest structure found in which the adsorbate stays whole, counted from the clean slab and the free adsorbate, and is negative for binding. A member that reacted in every start, or in effect in its lowest structure, is missing. Reactions weren't searched for and no barrier was calculated, so a member with no remark on a lower product may be only metastable too. Members can also differ in their cell, as each one's coverage shows, and unlike surfaces in their slab's thickness and in how fully they're ended."], "members": [{"member": "NH2", "note": "1.0 per nm²; hydrogen-bonded; its class is unchecked against measurements", "r²SCAN+rVV10": -0.43, "rev-vdW-DF2": -0.48, "RPBE-D3": -0.45, "HSE06-D3": -0.37, "ωB97M-V": -0.34}, {"member": "OH", "note": "1.0 per nm²; hydrogen-bonded; the search also met a lower product of a reaction, at -1.40 eV in r²SCAN+rVV10; its class is unchecked against measurements", "r²SCAN+rVV10": -0.92, "rev-vdW-DF2": -1.14, "RPBE-D3": -0.94, "HSE06-D3": -0.67, "ωB97M-V": -0.46}, {"member": "F", "note": "1.0 per nm²; hydrogen-bonded; the search also met a lower product of a reaction, at -2.60 eV in r²SCAN+rVV10; its class is unchecked against measurements", "r²SCAN+rVV10": -2.47, "rev-vdW-DF2": -2.71, "RPBE-D3": -2.45, "HSE06-D3": -2.13, "ωB97M-V": -1.95}], "agreement": {"margin": 0.05, "all methods": {"on_each_member's_sign": {"agree": 3, "disagree": 0}, "on_each_pair's_order": {"agree": 3, "disagree": 0}}, "rev-vdW-DF2 against r²SCAN+rVV10": {"on_each_member's_sign": {"agree": 3, "disagree": 0}, "on_each_pair's_order": {"agree": 3, "disagree": 0}, "mean_difference": -0.17, "mean_absolute_difference_as_percent_of_the_mean_size": 13.4, "mean_absolute_difference_in_changes_between_members_as_percent_of_their_mean_size": 9.3}, "RPBE-D3 against r²SCAN+rVV10": {"on_each_member's_sign": {"agree": 3, "disagree": 0}, "on_each_pair's_order": {"agree": 3, "disagree": 0}, "mean_difference": -0.00667, "mean_absolute_difference_as_percent_of_the_mean_size": 1.6, "mean_absolute_difference_in_changes_between_members_as_percent_of_their_mean_size": 2.0}, "HSE06-D3 against r²SCAN+rVV10": {"on_each_member's_sign": {"agree": 3, "disagree": 0}, "on_each_pair's_order": {"agree": 3, "disagree": 0}, "mean_difference": 0.217, "mean_absolute_difference_as_percent_of_the_mean_size": 17.0, "mean_absolute_difference_in_changes_between_members_as_percent_of_their_mean_size": 13.7}, "ωB97M-V against r²SCAN+rVV10": {"on_each_member's_sign": {"agree": 3, "disagree": 0}, "on_each_pair's_order": {"agree": 3, "disagree": 0}, "mean_difference": 0.357, "mean_absolute_difference_as_percent_of_the_mean_size": 28.0, "mean_absolute_difference_in_changes_between_members_as_percent_of_their_mean_size": 21.1}}}]}